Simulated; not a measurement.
{"formula": "Y2TiPt9", "space_group": "P4/mmm", "property": "plasma frequency and Fermi velocity", "method": {"name": "r²SCAN", "program": "The DFT code and BoltzTraP2 26.3.1", "known_error": "In our tests on 28 metals, its plasma frequencies missed the measured ones by 13% in the median and were mostly too high, most of all in the magnets Fe and FeSn, at 1.7 and 2.6 times the measured."}, "notes": ["BoltzTraP2 interpolated the bands from 1683 irreducible k-points. The sums over the Fermi surface are at 300 K, without spin–orbit coupling. The plasma frequency is Drude's, unscreened. All electrons are taken to have one mean free path λ, which isn't calculated. Correlations that make electrons heavier are left out."], "structure": {"cell": {"a": 4.04, "c": 12.109}, "sites": [["Y", "2g", 0, 0, 0.3298], ["Ti", "1a", 0, 0, 0], ["Pt", "1c", 0.5, 0.5, 0], ["Pt", "2e", 0, 0.5, 0.5], ["Pt", "2h", 0.5, 0.5, 0.3263], ["Pt", "4i", 0, 0.5, 0.1527]], "relaxed_in": "r²SCAN", "starting_structure": "a guess, made by putting other elements into a known structure and scaling its cell"}, "values": {"plasma_frequency_eV": 3.69, "rms_fermi_velocity_1e5_m_per_s": 3.99, "resistivity_times_mean_free_path_1e-16_ohm_m2": 16.9, "lowest_plasma_frequency_eV": 3.37, "highest_plasma_frequency_eV": 3.84, "resistivity_times_mean_free_path_along_best_axis_1e-16_ohm_m2": 15.5, "resistivity_times_mean_free_path_along_worst_axis_1e-16_ohm_m2": 20.7}, "ground_state": {"method": "r²SCAN", "program": "dft", "energy_above_hull_meV_per_atom": 1, "magnetic_order": "none"}, "notes_on_the_results": {"notes": ["The plasma frequency is 3.84 eV in the ab plane and 3.37 along c, with a root mean square of 3.69. On their own k-mesh, these sums have 0.54 states per eV and atom at the Fermi level.", "The resistivity times λ is 15.5 × 10⁻¹⁶ Ω m² in the ab plane and 20.7 along c, with a harmonic mean of 16.9."]}, "run_times": {"this_property": ["r²SCAN single point with band energies (12 atoms, 256 k-points, bands at 50 k-points): 18 s on 4 vCPUs (AMD EPYC).", "r²SCAN single point with band energies, 9 runs (12 atoms, 256 k-points): from 25 s (bands at 115 k-points) to 56 s (bands at 842 k-points) on 16 vCPUs (Intel Xeon), summing to 5.3 min.", "BoltzTraP2, band interpolation and Boltzmann transport, 5 runs (12 atoms, 8 bands): from 5 s (50 irreducible k-points) to 36 s (1,683 irreducible k-points) on 4 vCPUs (AMD EPYC), summing to 67 s.", "Together these used 90 vCPU-minutes."]}}